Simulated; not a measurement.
{"film": "amorphous In–Ga oxide (In:Ga = 3:1)", "defect": "a doubly ionised oxygen vacancy", "series": "Oxygen vacancies in whole cells of amorphous In–Ga–Zn oxides, from film to film", "method": "Plane-wave PAW DFT in our DFT code, at the one k-point (¼, ¼, ¼) and at the film's own fixed lattice. r²SCAN found the structures, with the middle of a smooth cutoff at 330 eV in the searches and then at 540 eV. HSE06, DD-PBE0 and HISS are single points at those structures, at 510 eV. DD-PBE0 has 1/ε∞ = 0.255 of exact exchange, by the film's calculated ε∞, and HISS is a double range-separated hybrid. An even number of electrons was relaxed without spin, and then tested for a lower magnetic state in r²SCAN, but not in the hybrids. \"HSE06, relaxed\" has each structure converged again in HSE06. The search alone was at the k-point (½, ½, ½). A site is named by the metals about its O in the perfect film. A vacancy's site is the O's place that is left over when all O are matched to those by the least movement. The vacancy was relaxed at every O, and again with each near O halfway into it. Further starts came from a learned potential, which relaxed nine hard shakes at every O, and annealed the 16 lowest sites for 16 ps at up to 900 K. The neutral vacancy was relaxed at every O and about the lowest ionised forms, with metals drawn together, but had no anneal of its own, which may raise the level. A neutral form counts only if it keeps its electrons, though one that gives them to the conduction band may lie lower. A minimum or a hop wasn't kept if its atoms that move over 0.5 Å (16 or more, for a neutral form) form a chain across the cell, and so join their own images. A glass can relax for good when it's disturbed. So at low or limiting minima the defect was undone and the film relaxed, and any gain of over 0.05 eV was added back there, and at each minimum that is nearer to that film than to the first. That test can miss a gain, so a low site may still owe some of its depth to one. It can also find a gain that a form hadn't taken, which puts that form too high. A vacancy's O was put back in its own place and in other holes, 24 of them for the lowest sites. Hops between those minima were then tried in rounds, the likeliest to carry the flow first, by nudged elastic bands, and each saddle was converged and relaxed down both sides. It gets the lesser of their gains, and lies no lower than either. A converged elastic band also joins its own ends, at its top, and a low one that failed to was run longer, with twice the images. A band can step over a narrow saddle or a gain, or pass through a minimum or a hop that spans the cell, and so may join its ends too low. A minimum's chain across the cell was counted from the first film. But once the search had ended, up to two refused minima of charge +2 were tested further, if they lay over 0.05 eV under the lowest and had no chain as counted from a film that had relaxed for good. Each was kept if it stayed that low after more tests for a gain, and also after allowing for its change against plain vacancies in a cell four times as large. A gain that those tests found was also added back at any kept minimum that is nearer to its film than to every earlier one. The long-range barrier is the top of the lowest way that was found from a site to its own periodic image, over the cell's lowest site, without the zero-point energy. The diffusivity D is that of one defect in equilibrium on the whole periodic network, as the mean of three axes. The search aims at the lowest way in any direction, so D is often that of one channel, which repeats from cell to cell. Rates are from harmonic transition-state theory with quantum modes and no thermal expansion, times Skodje and Truhlar's tunnelling factor for a parabolic barrier. A prefactor is one saddle's rate divided by exp(−barrier/kT), so it includes the zero-point energy, which the barrier leaves out. Every method's rate has r²SCAN's prefactor, in which any other mode within 15 cm⁻¹ of zero counts as 15. The modes are the whole cell's, at the search's settings. A site's share of the time includes its vibrations' free energy, and a rate from the lowest site counts only for that site's share. Only the sites and saddles that matter most were converged at 540 eV, and have their own hybrids and modes. The rest keep the search's energies, moved as those moved on average, though a hybrid can reorder them by a few tenths of an eV. A linear fit of ours, of the hybrids' energies to interatomic distances, then picked any further minima of charge +2 that a hybrid might put under the lowest, and up to three of those were converged too. One was passed over if it lay in another relaxed film, or if its own or a neighbour's undoing showed a gain in r²SCAN, or by that fit one of over half its depth in a hybrid. No value is the fit's. It also picked saddles to converge, where their assumed heights made a hybrid's way across seem too low or too high. A step's free energy is never taken as lower than that of either end. Where unconverged minima more than halved D in that way, the weightiest were converged too. A missed hop would make D too low, and a missed deeper site too high. A real film also has rarer and deeper sites than one cell, and other defects that trap, so fewer defects should move more slowly there. A formation energy has the Fermi level at the same method's conduction edge, with the atoms at rest, counts O from ½O₂ and H from ½H₂, and has Kumagai and Oba's correction for a charge's images, as the mean over the cell's converged structures at that charge. The level is the Fermi level at which the lowest forms that were found at the two charges tie, wherever they lie in the cell. It's counted from that edge, so one in the gap is negative. D is the vacancy's, as the net flow of O that it carries, and not a tracer's. D at the edge is for the Fermi level at the conduction edge, if the ionised vacancy freely becomes the cell's lowest neutral one, which is assumed not to move. That one's hops would raise it, and a lower neutral form would lower it. It leaves out the charge +1, and the change in vibrations between those two. In, Ga and Zn count as bonded to O within 2.65, 2.35 and 2.5 Å, and to H within 2.45, 2.2 and 2.25. A bond to O is broken or made if it passes that by 0.15 Å on both sides.", "film's_making": "The film is modelled by 8 cubic, periodic and stoichiometric cells of 180 atoms, with no surface and no hydrogen of their own. A learned potential cooled each from a melt, at 10 K/ps from 1,900 to 700 K, at no pressure. r²SCAN relaxed the cells to zero pressure, though a cube keeps a shear stress of about 1 GPa, and aged them: it put a vacancy (neutral, and +2) or a proton at each O, or a hydride beside each metal atom, relaxed, undid that and relaxed again, and kept any form that was over 0.04 eV lower with no O–O or metal–metal bond. A wider search can still find lower ones. A sputtered or ALD film isn't made so, and its structure may differ.", "known_errors": "An ionised vacancy's change fills much of so small a cell, so one cell's figures are rough. In six cells of different compositions, r²SCAN's search went on with more starts at every O, about 65% more hops and a longer anneal at 1,000 K. That found a lower way across in three, by 0.10 to 0.32 eV, and moved the barrier by 0.13 eV (root mean square; 9%) and D at 300 °C by 0.9 of a decade. In 12 cells the lowest site and the two weightiest saddles were converged again in a cell eight times as large, in r²SCAN at the lower cutoff and with no new search. The heights of 19 saddles moved by 0.27 eV (root mean square; 19% of the mean barrier), and by up to 0.8, while 5 didn't converge. None of those cells was of lowered density. A minimum that is nearer to several relaxed films than to the first takes the greatest of their gains, which may be too much. At the search's own sites every method takes r²SCAN's gain, which the lowest has in about a third of the cells. Some of a site's depth in a hybrid may be a gain of the film's that r²SCAN lacks. The remaining tests were of single hops in such films. At the full cutoff and with opposite finite differences, 12 hops' r²SCAN prefactors moved by 0.08 of a decade (root mean square; 20%), but the harmonic approximation itself wasn't tested. At the same structures, 31 r²SCAN barriers differed in VASP by 0.05 eV (root mean square; 6%). Against the RPA at the same structures, 36 barriers of defects with H were on average 12% lower in r²SCAN, and 7 to 8% in HSE06 and DD-PBE0, while HISS's scattered by 12%. For 24 of bare vacancies, the root mean square difference was 5% in HSE06 and DD-PBE0, 10% in r²SCAN and 14% in HISS.", "lab_check": "We found no measured barrier or rate that is known to be this defect's, so these values are unchecked. Models of films' anneals and transistors' drift that were built on like calculations have missed their tests against measurements.", "cell": {"name": "cell 3", "atoms": "In54 Ga18 O108", "side_Å": 13.35, "film's_density_g/cm³": 6.51, "defects_per_cm³": "4e+20"}, "search": "784 relaxations and 630 tried hops gave 405 minima and 286 saddles that were kept. Of those, 8 sites and 10 tops were converged at 540 eV and kept, which in r²SCAN at 300 °C have 94% of the defect's time and 62% of the resistance. The main ones are given.", "lowest_sites": [{"site": "O 117 (In4)", "film's_change": {"furthest_move": "In by 1.30 Å", "move_over_0.5_Å": "1 In and 4 O", "bonds_broken": "4 In–O and 1 Ga–O", "bonds_made": "5 In–O and 1 Ga–O"}, "over_the_lowest_eV": {"r²SCAN": 0.0, "HSE06": 0.0, "DD-PBE0": 0.0, "HISS": 0.05, "HSE06, relaxed": 0.0}, "share_of_the_defect's_time_in_r²SCAN": {"100 °C": "74%", "400 °C": "33%"}}, {"site": "O 117 (In4)", "film's_change": {"furthest_move": "In by 1.28 Å", "move_over_0.5_Å": "3 In and 5 O", "bonds_broken": "7 In–O and 1 Ga–O", "bonds_made": "6 In–O and 1 Ga–O"}, "over_the_lowest_eV": {"r²SCAN": 0.11, "HSE06": 0.01, "DD-PBE0": 0.01, "HISS": 0.0, "HSE06, relaxed": 0.0}, "share_of_the_defect's_time_in_r²SCAN": {"100 °C": "0%", "400 °C": "1%"}}, {"site": "O 111 (In2Ga)", "film's_change": {"furthest_move": "Ga by 1.65 Å", "move_over_0.5_Å": "1 Ga, 3 In and 8 O", "bonds_broken": "4 In–O and 1 Ga–O", "bonds_made": "6 In–O and 2 Ga–O"}, "over_the_lowest_eV": {"r²SCAN": 0.11, "HSE06": 0.09, "DD-PBE0": 0.09, "HISS": 0.09}, "share_of_the_defect's_time_in_r²SCAN": {"100 °C": "13%", "400 °C": "25%"}, "notes": ["Converging it again in HSE06 moved an atom by 1.1 Å, to another structure, so that has no value."]}], "lowest_way_across_in_r²SCAN": {"steps": 14, "sites": "O 87 (In3Ga), O 96 (In2Ga), O 81 (In3), O 114 (In4), O 90 (InGa2), O 101 (In2Ga), O 134 (In4), O 125 (In2Ga), O 87 (In3Ga)"}, "limiting_steps": [{"step": "O moves into the vacancy", "top": "a saddle", "sites": ["In2Ga", "In3Ga"], "O_moves_Å": 2.35, "film's_change": {"furthest_move": "O by 2.35 Å", "move_over_0.5_Å": "3 O and 1 In", "bonds_broken": "2 In–O", "bonds_made": "2 In–O"}, "moving_O's_metals": "Ga at 1.74 Å (4 O), In at 2.01 Å (5 O), In at 2.44 Å (7 O)", "atoms_within_3.5_Å_of_the_moving_O_xyz": "O 0.00 0.00 0.00; Ga -0.75 -1.34 -0.84; In 1.77 0.66 0.70; In -1.16 -0.39 2.12; O 0.34 1.16 2.27; O -2.50 1.00 0.56; O -1.95 -0.40 -1.91; O -2.03 -1.86 0.45; In -2.05 1.68 -1.47; O 2.90 0.12 -1.04; O 2.53 -1.02 1.53; O 0.17 3.26 0.04; O -0.22 -2.58 -2.08", "imaginary_wavenumber_cm⁻¹": 113, "over_the_lowest_site_eV": {"r²SCAN": 1.3, "HSE06": 1.29, "DD-PBE0": 1.28, "HISS": 1.3, "HSE06, relaxed": 1.3}, "prefactor_from_r²SCAN's_lowest_site_THz": {"100 °C": 6.8, "200 °C": 7.8, "300 °C": 8.4, "400 °C": 8.9}, "share_of_the_network's_resistance_in_r²SCAN": {"100 °C": "34%", "400 °C": "11%"}, "sets_the_barrier_in": ["r²SCAN"]}, {"step": "O moves into the vacancy", "top": "a saddle", "sites": ["In2Ga", "In3Ga"], "O_moves_Å": 2.39, "film's_change": {"furthest_move": "O by 2.39 Å", "move_over_0.5_Å": "4 O and 2 In", "bonds_broken": "3 In–O", "bonds_made": "3 In–O"}, "moving_O's_metals": "Ga at 1.74 Å (4 O), In at 2.01 Å (5 O)", "atoms_within_3.5_Å_of_the_moving_O_xyz": "O 0.00 0.00 0.00; Ga -1.63 -0.57 -0.20; In 0.77 1.34 1.29; O 2.17 1.36 -0.37; O -1.37 -1.91 -1.51; In 1.42 1.17 -2.28; O 2.00 0.01 2.19; In 2.19 -1.77 1.08; O -2.84 0.43 -1.20; O 1.18 -2.98 -0.29; O -2.83 -1.04 1.19; O -0.83 1.61 2.70; O 1.57 -1.06 -2.85", "imaginary_wavenumber_cm⁻¹": 125, "over_the_lowest_site_eV": {"r²SCAN": 1.35, "HSE06": 1.37, "DD-PBE0": 1.36, "HISS": 1.44, "HSE06, relaxed": 1.35}, "prefactor_from_r²SCAN's_lowest_site_THz": {"100 °C": 18.0, "200 °C": 21.0, "300 °C": 22.0, "400 °C": 23.0}, "share_of_the_network's_resistance_in_r²SCAN": {"100 °C": "22%", "400 °C": "12%"}}, {"step": "the film rearranges about the defect", "top": "a saddle", "sites": ["In2Ga"], "O_moves_Å": 1.32, "film's_change": {"furthest_move": "O by 1.32 Å", "move_over_0.5_Å": "2 O, 1 Ga and 1 In", "bonds_broken": "2 In–O and 1 Ga–O", "bonds_made": "1 In–O and 1 Ga–O"}, "moving_O's_metals": "Ga at 1.86 Å (5 O), In at 2.07 Å (6 O)", "atoms_within_3.5_Å_of_the_moving_O_xyz": "O 0.00 0.00 0.00; Ga -1.35 1.08 -0.68; In 2.00 0.14 0.54; Ga -1.31 -1.79 -1.20; O -1.41 -0.19 -2.15; O -1.60 -2.34 0.50; O -2.76 0.65 0.71; O 1.73 1.78 1.81; O -0.63 2.86 -0.96; O 2.02 2.28 -0.78; In 0.63 3.09 0.72; O 2.12 -0.74 2.62", "imaginary_wavenumber_cm⁻¹": 138, "over_the_lowest_site_eV": {"r²SCAN": 1.43, "HSE06": 1.56, "DD-PBE0": 1.56, "HISS": 1.75, "HSE06, relaxed": 1.57}, "prefactor_from_r²SCAN's_lowest_site_THz": {"100 °C": 250.0, "200 °C": 220.0, "300 °C": 200.0, "400 °C": 190.0}, "share_of_the_network's_resistance_in_r²SCAN": {"100 °C": "18%", "400 °C": "12%"}}, {"step": "O moves into the vacancy", "top": "a saddle", "sites": ["In3Ga", "InGa2"], "O_moves_Å": 2.02, "film's_change": {"furthest_move": "O by 2.02 Å", "move_over_0.5_Å": "4 O, 1 In and 1 Ga", "bonds_broken": "3 In–O and 2 Ga–O", "bonds_made": "5 In–O and 1 Ga–O"}, "moving_O's_metals": "Ga at 1.80 Å (4 O), In at 2.09 Å (5 O)", "atoms_within_3.5_Å_of_the_moving_O_xyz": "O 0.00 0.00 0.00; Ga 0.17 0.94 1.53; In -1.87 -0.40 -0.86; Ga 1.70 0.63 -1.85; In 0.05 -2.70 -0.01; O 1.96 -1.17 -1.49; O -0.89 -2.02 -1.70; O -1.22 2.09 1.92; O 0.90 0.02 3.00; O 1.47 -2.41 1.44; O 1.52 2.22 1.69; O -3.04 1.37 -0.26; O -3.05 -1.57 0.35; O 0.58 1.15 -3.23", "imaginary_wavenumber_cm⁻¹": 122, "over_the_lowest_site_eV": {"r²SCAN": 1.39, "HSE06": 1.33, "DD-PBE0": 1.32, "HISS": 1.33, "HSE06, relaxed": 1.34}, "prefactor_from_r²SCAN's_lowest_site_THz": {"100 °C": 0.23, "200 °C": 0.26, "300 °C": 0.28, "400 °C": 0.3}, "share_of_the_network's_resistance_in_r²SCAN": {"100 °C": "0%", "400 °C": "0%"}, "sets_the_barrier_in": ["HISS"]}, {"step": "O moves into the vacancy", "top": "a saddle", "sites": ["In3Ga", "InGa2"], "O_moves_Å": 1.7, "film's_change": {"furthest_move": "O by 1.70 Å", "move_over_0.5_Å": "5 O", "bonds_broken": "2 In–O and 2 Ga–O", "bonds_made": "5 In–O and 1 Ga–O"}, "moving_O's_metals": "Ga at 1.83 Å (4 O), In at 2.21 Å (6 O)", "atoms_within_3.5_Å_of_the_moving_O_xyz": "O 0.00 0.00 0.00; Ga -1.51 -0.71 0.75; In 1.31 1.77 -0.12; Ga 0.23 -0.58 -2.55; O 1.03 1.10 -2.21; In 1.21 -0.41 2.39; O -0.67 -1.40 2.31; O -2.69 0.68 1.05; O 2.21 -1.71 1.06; O 1.97 1.37 1.86; O 0.21 -2.35 -2.04; O -0.47 3.15 -0.08; O -2.45 -2.18 0.11; In 1.59 -2.94 -0.55; In -1.76 2.38 1.71; O 3.24 1.00 -0.67", "imaginary_wavenumber_cm⁻¹": 143, "over_the_lowest_site_eV": {"r²SCAN": 1.39, "HSE06": 1.33, "DD-PBE0": 1.32, "HISS": 1.32, "HSE06, relaxed": 1.34}, "prefactor_from_r²SCAN's_lowest_site_THz": {"100 °C": 1.4, "200 °C": 1.6, "300 °C": 1.7, "400 °C": 1.8}, "share_of_the_network's_resistance_in_r²SCAN": {"100 °C": "0%", "400 °C": "0%"}, "sets_the_barrier_in": ["HSE06", "DD-PBE0", "HSE06, relaxed"]}], "long-range_barrier_eV": {"r²SCAN": 1.3, "HSE06": 1.33, "DD-PBE0": 1.32, "HISS": 1.33, "HSE06, relaxed": 1.34}, "its_range_across_methods": {"eV": 0.04, "percent_of_their_mean": 3}, "that_barrier_plus_the_lowest_site's_formation_energy_eV": {"r²SCAN": 2.89, "HSE06": 2.98, "DD-PBE0": 3.64, "HISS": 3.96, "HSE06, relaxed": 3.06}, "plainly_relaxed_vacancies_over_the_lowest_site_in_r²SCAN_eV": {"least": 0.18, "median": 1.36}, "level_(+2/0)_between_the_lowest_forms,_from_the_conduction_edge_eV": {"r²SCAN": 0.66, "HSE06": 0.41, "DD-PBE0": 0.08, "HISS": -0.01, "HSE06, relaxed": 0.37}, "diffusivity": {"100 °C": {"log10_of_D_in_cm²/s": {"r²SCAN": -18.7, "HSE06": -18.5, "DD-PBE0": -18.5, "HISS": -19.7, "HSE06, relaxed": -18.4}, "range_in_decades": 1.3, "log10_of_D_at_the_edge": {"r²SCAN": -18.7, "HSE06": -18.5, "DD-PBE0": -18.5, "HISS": -19.8, "HSE06, relaxed": -18.4}}, "200 °C": {"log10_of_D_in_cm²/s": {"r²SCAN": -14.9, "HSE06": -14.9, "DD-PBE0": -14.9, "HISS": -15.7, "HSE06, relaxed": -14.8}, "range_in_decades": 0.9, "log10_of_D_at_the_edge": "the same"}, "300 °C": {"log10_of_D_in_cm²/s": {"HSE06, relaxed": -12.4}, "range_in_decades": 0.7, "log10_of_D_at_the_edge": "the same"}, "400 °C": {"log10_of_D_in_cm²/s": {"r²SCAN": -10.8, "HSE06": -10.8, "DD-PBE0": -10.9, "HISS": -11.3, "HSE06, relaxed": -10.8}, "range_in_decades": 0.5, "log10_of_D_at_the_edge": "the same"}}, "Arrhenius_fit_of_D": {"activation_energy_eV": {"r²SCAN": 1.31, "HSE06": 1.27, "DD-PBE0": 1.27, "HISS": 1.4, "HSE06, relaxed": 1.28}, "log10_of_D0_in_cm²/s": {"r²SCAN": -1.0, "HSE06": -1.3, "DD-PBE0": -1.3, "HISS": -0.7, "HSE06, relaxed": -1.2}}, "notes": ["In the search, the defect was undone at 42 minima of charge +2, and the film gained under 0.05 eV at each.", "Of the minima that the fit picked, 1 was converged and kept.", "At 1 of the converged sites and tops the run in relaxed HSE06 failed or moved away, so the HSE06 single point stands in, plus the others' mean change on relaxing."], "run_times": ["rough r²SCAN relaxations of a search, in our DFT code, 153 runs (180 atoms): 61 to 2,033 s each on 4 vCPUs (AMD EPYC, Intel Xeon).", "rough r²SCAN searches for saddles, from guesses or nudged elastic bands, with their descents, in our DFT code, 450 runs (179 atoms): 121 to 6,433 s each on 4 vCPUs (AMD EPYC, Intel Xeon).", "rough r²SCAN relaxations of a search, in our DFT code, 8 runs (180 atoms): 203 to 568 s each on 8 vCPUs (AMD EPYC, Intel Xeon).", "r²SCAN relaxation and single point, in our DFT code, 8 runs (179 atoms): 264 to 812 s each on 8 vCPUs (AMD EPYC, Intel Xeon).", "single points in HSE06, DD-PBE0, HISS, with the search for lower states, in our DFT code, 18 runs (179 atoms): 44 to 86 s each on one H100.", "HSE06 relaxation and single point, in our DFT code, 8 runs (179 atoms): 23 to 33 s each on one H100.", "the whole cell's rough r²SCAN force constants, by finite differences, in our DFT code, 18 runs (179 atoms): 147 to 213 s each on one H100.", "r²SCAN saddle search and single point, in our DFT code, 10 runs (179 atoms): 213 to 899 s each on 8 vCPUs (AMD EPYC, Intel Xeon).", "HSE06 saddle search and single point, in our DFT code, 10 runs (179 atoms): 32 to 64 s each on one H100.", "the molecule O₂ in each method, in our DFT code (2 atoms): 43 s on one H200."]}